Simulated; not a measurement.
{"formula": "Ba3V2S7", "space_group": "P6_3", "property": "a calculation that gave no result", "of": {"calculation": "the electrons' response", "settings": {"functional": "hse06"}}, "method": {"name": "the electrons' response in HSE06, for the crystal as relaxed in r²SCAN+rVV10", "program": "dft"}, "notes": ["The remaining notes are on the crystal's structure and ground state.", "r²SCAN+rVV10 can choose the wrong magnetic order, or give one to a crystal that really has none."], "caution": "The crystal's structure or ground state is in some doubt; see the notes after the results.", "structure": {"cell": {"a": 11.106, "c": 5.941}, "sites": [["Ba", "6c", 0.1264, 0.3655, 0], ["V", "2a", 0, 0, 0.239], ["V", "2b", "1/3", "2/3", 0.5666], ["S", "2b", "1/3", "2/3", 0.209], ["S", "6c", 0.0685, 0.2021, 0.4884], ["S", "6c", 0.1262, 0.5967, 0.6871]], "relaxed_in": "r²SCAN+rVV10", "starting_structure": "a guess, made by putting other elements into another crystal's structure, and relaxing or resizing it with learned potentials"}, "ground_state": {"method": "r²SCAN+rVV10", "program": "dft", "energy_above_hull_meV_per_atom": 0, "magnetic_order": "ferromagnetic", "kind_of_order_is_decided_in_this_method": false}, "notes_on_the_results": {"notes": ["The electrons, or their response, did not reach self-consistency.", "The remaining notes are on the crystal's structure and ground state.", "The magnetic order is undecided, since the lowest states are too close to rank with confidence.", "A distortion to a lower symmetry shifts atoms by up to 0.02 Å, which is averaged out in the structure that is given.", "Calculated moments can open a gap as narrow as this crystal's in one that is really a metal, as r²SCAN's do in TaSe₂, though a real gap may also be wider."]}, "run_times": {"this_calculation": ["HSE06 single point (24 atoms, 12 k-points, spin-polarised): 2.6 min on 16 vCPUs (AMD EPYC).", "HSE06 DFPT permittivity and Born charges with their ground state, stopped by an error, 2 runs (24 atoms, 12 k-points, spin-polarised): 20 to 21 min each on 32 vCPUs (AMD EPYC).", "Together these used 22 vCPU-hours."]}}